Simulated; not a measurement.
{"title": "Diffusion of Al through tetragonal W₂N, as an interstitial", "series": ["Al in conducting nitrides, between the sites", "Guests in tetragonal W₂N, between the sites"], "method": "Plane-wave PAW DFT in our DFT code, in a neutral periodic cell of the ideal crystal, of fixed size, at 0 K, with no zero-point energy or spin–orbit coupling. The learned potential PET-MAD-S 1.6 proposed starting structures, and gives none of the values. r²SCAN relaxed them with quicker settings: a 2×2×2 k-mesh, a smearing of 0.2 eV, coarser grids, larger cores for a host's late metals, and plane waves that fade out around 390 eV. r²SCAN's energies are single points at those structures, on a 6×6×6 mesh (interpolated from a coarser one) with that cutoff at 510 eV and a search for lower electronic and magnetic states, and are extrapolated from a smearing of 0.1 eV to none. PBEsol, RPBE and optB86b-vdW gave single points on the coarse mesh, with spin only where r²SCAN has moments and with those structures stretched to each one's own lattice, and take r²SCAN's correction for the mesh. HSE06 did likewise at r²SCAN's lattice, for r²SCAN's lowest form and highest saddle alone, though a hybrid on so coarse a mesh is unreliable in a conductor.", "search": "The potential found 52 forms and tried 180 paths between them. r²SCAN then made 24 relaxations, screened the saddles that could matter by single points, and made 5 climbing-image elastic bands, from bent starts. No saddle's vibrations were calculated. The search lets the guest push out a host atom that stays near, but adds no other defect to the ideal crystal. This is diffusion through the perfect lattice, while in a real film grain boundaries are often much faster.", "definitions": "The migration barrier is the highest saddle of the lowest path found on which the guest can travel without end, over the defect's lowest form. The highest saddle over the guest's own element is the solution energy plus the barrier. The guest comes from face-centred cubic Al. A relaxation volume is by how much the defect would swell the crystal at a fixed shape (which the bulk modulus also assumes), and directions are on the conventional cell's three axes.", "known_errors": "Interstitials' barriers in compounds haven't been checked against measurements. In tests, a final mesh 1.6 times as dense moved 9 barriers by 0.01 eV on average (0.4% of their size, and 0.03 eV at most), and 21 vacancies' formation energies by 0.03 eV on average (1.4% of their size, and 0.13 eV at most). Cells of twice the size moved 14 barriers by 0.09 eV on average (3.0% of their size, and 0.39 eV at most), and 12 vacancies' formation energies by 0.07 eV on average (2.3% of their size, and 0.29 eV at most). VASP in our DFT code's place moved 7 barriers by 0.01 eV on average (0.3% of their size, and 0.02 eV at most), and 4 vacancies' formation energies by 0.01 eV on average (0.3% of their size, and 0.02 eV at most). The search can miss a lower path or form. Of 53 routes that a test searched again, twice as hard and with other potentials, 4 ended with a saddle or a resting form over 0.1 eV lower, and 2 with one that much higher, by up to 23% of the barrier. ", "doubts": ["Some of these results are doubtful; see the notes after them."], "host": {"name": "tetragonal W₂N", "structure": "β-Mo₂N type, which is rock salt with ordered vacancies on half the nitrogen sites", "space_group": "I4_1/amd (141)", "r²SCAN lattice constants, Å": [4.288, 4.288, 7.86], "r²SCAN bulk modulus, GPa": 364, "supercell": "96 sites, at least 11.63 Å from their images", "formation energy, eV per atom": {"r²SCAN": -0.11, "PBEsol": -0.22, "RPBE": 0.06, "optB86b-vdW": -0.2}, "r²SCAN mean Bader charges, e": {"W": 0.84, "N": -1.68}}, "values": {"solution energy, eV": {"r²SCAN": 6.34, "PBEsol": 6.39, "RPBE": 5.9, "optB86b-vdW": 6.1}, "directions": "That barrier is for travel in all three dimensions.", "with the guest never resting on a host atom's site": {"lowest such form over the lowest of all, eV": {"PBEsol": 0.07, "RPBE": 0.22, "optB86b-vdW": 0.16}}}, "the lowest form, in r²SCAN": {"form": "The guest is on a site of N, 0.51 Å from its centre. An atom of N (2.9 Å from the guest) lies off the sites, 2.06 Å from an atom of W.", "guest's nearest atoms' distances, Å": {"W": [2.29, 2.32, 2.33, 2.42, 2.5, 2.51, 2.7], "N": [2.7, 2.91, 2.97]}, "guest's Bader charge, e": 1.63, "guest's Bader volume, Å³": 5.4, "guest's moment, μB": 0.0, "relaxation volume, Å³": 21.2, "atoms around the guest (x y z from it, Å)": "W -0.57 2.19 -0.34; W -0.34 -0.55 2.23; W 2.21 -0.70 -0.13; W -0.49 -0.36 -2.34; W -2.46 -0.32 -0.27; W -0.27 -2.50 -0.12; N 1.82 -0.44 1.95; W 1.59 1.64 1.44; N 1.90 -0.38 -2.17; N -0.30 1.76 -2.37; N -2.44 -0.36 1.84; W 1.79 1.94 -1.92; N -0.25 -2.47 -2.23; W -2.47 1.80 1.61"}, "notes_on_the_results": {"doubts": ["In r²SCAN this ideal crystal would gain by forming vacancies at any chemical potentials, so a real one probably differs from it, and nothing is given for an equilibrium.", "With the quicker settings r²SCAN also found a structure 0.67 eV under the lowest interstitial, in which the whole cell has distorted. It isn't counted."]}, "run_times": ["r²SCAN relaxation of the perfect supercell, in our DFT code (96 atoms): 58 s on 16 vCPUs (AMD EPYC).", "r²SCAN single points at the full cutoff, on the fine mesh with a search for lower electronic states, and on the coarse mesh, in our DFT code, 4 runs (96 to 97 atoms): 834 to 1,523 s each on 16 vCPUs (AMD EPYC).", "single points in PBEsol, RPBE, optB86b-vdW, in our DFT code, 2 runs (96 to 97 atoms): 110 to 425 s each on 8 vCPUs (AMD EPYC).", "relaxations of a reference crystal or molecule in each functional, in our DFT code, 8 runs (1 to 6 atoms): 6 to 37 s each on 8 vCPUs (AMD EPYC, Intel Xeon).", "a search for forms and paths with the learned potential PET-MAD-S 1.6, which only proposes structures, 2 runs (97 atoms): 2,752 to 4,753 s each on 8 vCPUs (AMD EPYC).", "a stretch of the search for the lowest path, which is many r²SCAN relaxations and elastic bands, in our DFT code, 2 runs (97 atoms): 1,268 to 2,868 s each on 16 vCPUs (AMD EPYC).", "single points in HSE06, in our DFT code (97 atoms): 41 s on one H200."]}